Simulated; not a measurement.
{"subject": "a clean grain boundary", "material": "TaC (rock salt)", "boundary": "Σ11 (332)[1-10] symmetric tilt boundary", "method": "Plane-wave PAW DFT in our DFT code, at 0 K, without vibrations or spin–orbit coupling. The cell is a periodic bicrystal of 100 atoms, with two equivalent boundaries about 12 Å apart. r²SCAN relaxed its atoms (to 0.01 eV/Å, from a shaken start in place of the program's test for saddles) and its third vector, with the other two held at r²SCAN's bulk lattice. The boundary's energy is the bicrystal's excess over the perfect crystal, on the same k-points in the plane. The work of separation is the energy to part one boundary into two faces in 2 times its repeat, so it has no plastic work and no larger reconstruction. The faces are as the cut leaves them, and may keep part of the boundary. They may also be rough, or rebuild within that repeat as they relax. r²SCAN relaxed the faces on a coarser mesh, and their energy is on one as fine as the bicrystal's. The values in PBEsol and RPBE are single points on r²SCAN's structures, scaled evenly to each method's own bulk volume. The bicrystal's mesh has 80 k-points, a Gaussian smearing of 0.15 eV is extrapolated to none, and the smooth cutoff's middle is 450 eV in r²SCAN, 450 eV in PBEsol and 450 eV in RPBE. The search for lower electronic states was on for these energies.", "search": "Potentials only proposed the structures. 2,812 trials, many with annealing, varied the grains' slide and the boundary's number of atoms, in repeats of up to 2 coincidence cells, at the crystal's own composition. Most ran on the learned potential NEP89, and the learned potential PET-MAD ranked the best. The first two searches, which were independent, ended on the same energy. r²SCAN relaxed 3 candidates, and this is the lowest that ended soundly, or the simplest within 0.003 J/m² plus 0.7% of it. The cut is the weaker in r²SCAN of the two weakest that the potential found in 840 trials, in the boundary's own repeat and a larger one. It tried flat and wavy cuts, and others from annealing which side each atom goes to, on a fitted count of broken bonds.", "lab_check": "Our energies of conducting compounds' boundaries have no lab check, as we found no usable measurement.", "our_tests": "These are of samples from all our crystals. Of 62 boundaries searched again, about three times as long and from other seeds, 4 fell by 3 to 5% in energy and no other by over 1%. In 30, grains 1.7 times as thick changed the energy by 1.3% on average (at most 6.5%), and the excess volume by 0.03 Å (10% of its mean). Relaxing 13 again, with no symmetry and the program's own tolerances and test for saddles, left 12 within 0.5%, while one grain of the other transformed. On six, VASP's r²SCAN was within 3% of our DFT code's in the work of separation, and in the energy within 4%, or 0.003 J/m² for a twin of 0.02.", "doubts": ["Its work of separation is an upper bound, as a larger repeat or a further search may find a weaker cut.", "Some of these results are doubtful; see the notes after them."], "geometry": {"relation": "The upper grain is the lower one turned by 180° about the boundary's normal.", "disorientation_deg": 50.5, "lower_grain's_directions": {"x": "[1-10]", "y": "[11-3]"}, "r²SCAN_lattice_constants_A": [4.462, 4.462, 4.462], "in_series": ["symmetric tilt about [1-10], at 129.5° (the tilt angle, which is 0° on (001))", "the misorientation of the (113) twin, on other planes through [1-10], at 90° (the plane's inclination to (113))"]}, "boundary_energy_J_m2": {"r²SCAN": 2.079, "PBEsol": 2.02, "RPBE": 1.899}, "work_of_separation_J_m2": {"r²SCAN": 4.47, "PBEsol": 4.95, "RPBE": 3.69}, "agreement": "The methods agree on the sign of the boundary's energy, and span 9% of r²SCAN's value. The methods agree on the sign of the work of separation, and span 28% of r²SCAN's value.", "r²SCAN_plain_faces": {"about": "r²SCAN relaxed the perfect crystal's slab, 14 Å thick or more and in its smallest repeat, at the flat cut on this plane that the potential found weakest. Where the grains' planes differ, it's the mean of their two slabs. They weren't rebuilt, and here lie well above the faces that the boundary's own cut leaves. The work to those faces is the work of that cleaving less the boundary's energy.", "work_of_cleaving_the_perfect_crystal_J_m2": 7.66, "work_of_separation_to_those_faces_J_m2": 5.58}, "r²SCAN_form": {"about": "A bond joins unlike atoms within 2.79 Å, so any between like atoms go uncounted. An atom is disturbed if its nearest shells, of twelve or more atoms, lie, as a root mean square, over a tenth of the shortest bond from their places in either grain. A hole's radius is the distance from its middle to the nearest nucleus. Counts are for one boundary.", "excess_volume_A3_per_A2": 0.17, "repeat_in_coincidence_cells": 1, "repeat's_area_A2": 46.7, "the_boundary's_plane_is": "no mirror or glide plane", "disturbed_atoms_per_nm2": 62.1, "net_bonds_missing_per_nm2": 10.7, "bonds_cut_in_separation_per_nm2": 31.1, "shortest_distances_A": {"bicrystal": {"C–C": 1.42, "C–Ta": 2.1, "Ta–Ta": 2.72}, "bulk": {"C–C": 3.16, "C–Ta": 2.23, "Ta–Ta": 3.16}}, "roomiest_hole's_radius_A": {"bicrystal": 2.06, "bulk": 1.93}}, "r²SCAN_sites": {"about": "The 12 most disturbed of the boundary's unlike sites, and then the bulk's.", "columns": ["element", "height_over_the_boundary_A", "in_each_repeat", "bonds", "shortest_bond_A", "mean_bond_A", "voronoi_volume_A3", "bader_charge_e"], "rows": [["C", 0.55, 1, 5, 2.28, 2.34, 10.5, -1.21], ["C", -0.2, 1, 5, 2.35, 2.36, 10.7, -1.21], ["C", -0.95, 1, 4, 2.21, 2.24, 10.6, -1.24], ["Ta", 0.71, 1, 5, 2.1, 2.19, 11.7, 1.55], ["Ta", 2.16, 1, 6, 2.22, 2.34, 12.8, 1.74], ["Ta", -1.77, 1, 5, 2.19, 2.25, 12.8, 1.58], ["Ta", 1.93, 1, 5, 2.21, 2.23, 12.6, 1.55], ["Ta", -2.12, 1, 6, 2.17, 2.24, 11.5, 1.81], ["C", 0.46, 1, 5, 2.11, 2.4, 10.9, -1.28], ["Ta", -0.47, 1, 5, 2.16, 2.24, 12.1, 1.42], ["C", -0.53, 1, 6, 2.1, 2.24, 11.0, -1.91], ["Ta", 1.56, 1, 5, 2.13, 2.23, 12.3, 1.61], ["Ta", "bulk", null, 6, 2.23, 2.23, 11.1, 2.01], ["C", "bulk", null, 6, 2.23, 2.23, 11.1, -2.01]]}, "r²SCAN_other_forms": [{"repeat_in_coincidence_cells": 1, "boundary_energy_J_m2": 2.116, "excess_volume_A3_per_A2": 0.14}, {"repeat_in_coincidence_cells": 1, "boundary_energy_J_m2": 2.249, "excess_volume_A3_per_A2": 0.26}], "r²SCAN_structure": {"about": "The relaxed bicrystal, in Cartesian Å. One boundary lies at z = 12.07, and the other at about 0.", "cell": [[3.155, 0.0, 0.0], [0.0, 14.798, 0.0], [0.0, 0.0, 24.13]], "atoms": ["C 0.00 12.84 0.46", "C 0.00 14.25 0.55", "C 1.58 10.19 0.65", "Ta 1.58 1.08 0.71", "Ta 0.00 3.82 0.72", "Ta 1.58 6.50 1.56", "C 0.00 1.90 1.92", "Ta 0.00 9.22 1.93", "Ta 1.58 11.81 2.16", "C 1.58 4.47 2.22", "C 0.00 7.21 2.84", "Ta 0.00 14.60 2.89", "Ta 1.58 2.56 3.29", "C 1.58 9.91 3.31", "C 0.00 12.55 3.59", "Ta 0.00 5.17 3.76", "C 1.58 0.48 4.22", "Ta 1.58 7.88 4.23", "Ta 0.00 10.62 4.65", "C 0.00 3.17 4.72", "Ta 1.58 13.23 5.07", "C 1.58 5.87 5.20", "Ta 0.00 1.13 5.63", "C 0.00 8.56 5.67", "C 1.58 11.23 6.10", "Ta 1.58 3.84 6.13", "C 0.00 13.92 6.57", "Ta 0.00 6.50 6.63", "C 1.58 1.80 7.07", "Ta 1.58 9.22 7.13", "Ta 0.00 11.93 7.53", "C 0.00 4.49 7.55", "C 1.58 7.22 8.04", "Ta 1.58 14.64 8.07", "C 0.00 9.93 8.45", "Ta 0.00 2.50 8.51", "C 1.58 12.59 8.90", "Ta 1.58 5.20 8.96", "C 0.00 0.46 9.51", "Ta 0.00 7.93 9.52", "Ta 1.58 10.54 9.94", "C 1.58 3.13 9.96", "Ta 0.00 13.18 10.30", "C 0.00 5.76 10.31", "Ta 1.58 1.12 10.92", "C 0.00 9.46 11.11", "Ta 0.00 3.78 11.44", "C 1.58 12.02 11.54", "Ta 1.58 6.49 11.60", "C 0.00 8.21 11.86", "C 0.00 1.96 12.52", "C 0.00 0.55 12.62", "C 1.58 4.61 12.71", "Ta 1.58 13.72 12.77", "Ta 0.00 10.98 12.78", "Ta 1.58 8.30 13.62", "C 0.00 12.90 13.99", "Ta 0.00 5.58 13.99", "Ta 1.58 2.98 14.22", "C 1.58 10.32 14.28", "C 0.00 7.59 14.91", "Ta 0.00 0.20 14.96", "Ta 1.58 12.24 15.36", "C 1.58 4.89 15.38", "C 0.00 2.25 15.66", "Ta 0.00 9.63 15.83", "C 1.58 14.32 16.29", "Ta 1.58 6.92 16.29", "Ta 0.00 4.18 16.71", "C 0.00 11.63 16.79", "Ta 1.58 1.57 17.14", "C 1.58 8.92 17.26", "Ta 0.00 13.67 17.69", "C 0.00 6.24 17.73", "C 1.58 3.57 18.17", "Ta 1.58 10.96 18.19", "C 0.00 0.88 18.63", "Ta 0.00 8.30 18.69", "C 1.58 12.99 19.14", "Ta 1.58 5.58 19.20", "Ta 0.00 2.87 19.60", "C 0.00 10.31 19.62", "C 1.58 7.58 20.11", "Ta 1.58 0.16 20.13", "C 0.00 4.86 20.51", "Ta 0.00 12.30 20.57", "C 1.58 2.21 20.96", "Ta 1.58 9.60 21.02", "C 0.00 14.34 21.57", "Ta 0.00 6.87 21.58", "Ta 1.58 4.26 22.01", "C 1.58 11.67 22.03", "Ta 0.00 1.61 22.36", "C 0.00 9.03 22.38", "Ta 1.58 13.68 22.99", "C 0.00 5.33 23.18", "Ta 0.00 11.02 23.51", "C 1.58 2.78 23.60", "Ta 1.58 8.31 23.66", "C 0.00 6.59 23.93"]}, "notes_on_the_results": {"doubts": ["Few or none of the search's random starts led straight to this form, so a lower one may well exist.", "In r²SCAN the cleaved cell is spin-polarised."]}, "run_times": ["search for the boundary's low forms, on the learned potential NEP89 (in LAMMPS) and the learned potential PET-MAD, 4 runs: 1,066 to 1,413 s each on 16 vCPUs (AMD EPYC).", "r²SCAN relaxation of the bulk, in our DFT code (2 atoms): 16 s on 16 vCPUs (AMD EPYC).", "r²SCAN relaxation of one form of the boundary, with single points of it and of the perfect crystal, in our DFT code, 3 runs (96 to 100 atoms): 1,195 to 1,816 s each on 16 vCPUs (Intel Xeon).", "r²SCAN single points of the bicrystal and the perfect crystal, in our DFT code, 3 runs (50 to 100 atoms): 66 to 88 s each on one H100.", "search for the weakest cut, on the learned potential PET-MAD, 2 runs (100 to 200 atoms): 119 to 347 s each on 16 vCPUs (Intel Xeon).", "r²SCAN relaxation and single point of the cleaved cell, in our DFT code, 4 runs (60 to 200 atoms): 49 to 207 s each on one H100.", "r²SCAN relaxation and single point of the cleaved cell, in our DFT code (100 atoms): 4,934 s on 32 vCPUs (Intel Xeon).", "search for the weakest cut, by annealing on broken bonds and then on the learned potential PET-MAD, 2 runs (100 to 200 atoms): 270 to 905 s each on 16 vCPUs (AMD EPYC, Intel Xeon).", "PBEsol relaxation of the bulk, in our DFT code (2 atoms): 16 s on 16 vCPUs (AMD EPYC).", "PBEsol single points of the bicrystal and the perfect crystal, in our DFT code (50 atoms): 48 s on one H100.", "PBEsol single point of the cleaved cell, in our DFT code (200 atoms): 80 s on one H100.", "RPBE relaxation of the bulk, in our DFT code (2 atoms): 18 s on 16 vCPUs (AMD EPYC).", "RPBE single points of the bicrystal and the perfect crystal, in our DFT code (100 atoms): 41 s on one H100.", "RPBE single point of the cleaved cell, in our DFT code (200 atoms): 103 s on one H100.", "search for the perfect crystal's weakest flat cut, on the learned potential PET-MAD (60 atoms): 28 s on 8 vCPUs (AMD EPYC)."]}